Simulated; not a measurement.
{"property": "nucleation of a metal on a surface: a small cluster", "metal": "Ta", "atoms": 2, "substrate": "TiN(111), with a full layer of F in the places of the next N", "series": ["Ta clusters on TiN(111), with a full layer of F in the places of the next N, by the number of atoms", "Clusters of 2 atoms on TiN(111), with a full layer of F in the places of the next N, by the metal", "Clusters of 2 Ta atoms, by the substrate"], "slab": "The slab was cut from the bulk crystal, with 7 atomic layers, of which 4 are Ti. The lowest 3 are held at the bulk's places. A held layer of O covers its back. Its cell has 108 atoms. The full, ordered layer is an idealised ending.", "method": "Plane-wave PAW DFT, with a dipole correction, a 3×3 k-mesh and 0.15 eV of Gaussian smearing, from which the energies are extrapolated to none. r²SCAN+rVV10 (cutoff 570 eV) chose the structures. RPBE (510 eV) and PBEsol (510 eV) relaxed those again wherever they give a value, with no wider search. All are on r²SCAN+rVV10's lattice. In the DFT code each final energy had a search for lower electronic states with collinear spins, which doesn't try every magnetic order. There is no spin–orbit, zero-point or thermal term, and no vibrations were calculated. The free atom is in each method's lowest state, which needn't be the real atom's.", "search": "The learned potentials PET-MAD-S v1.6.0 and PET-OMat-S v1.0.0 (with D3) and a third one relaxed 486 random, grown and altered starts, some of them as deep as the lone adatom, and any that split or came within 4.3 Å of its periodic image was dropped. r²SCAN+rVV10 at 450 eV on a 2×2 k-mesh shifted off Γ began to relax 12 of their low structures, and went on with 4, of which 2 had the full settings. A potential also chose some of the relaxations' steps, but every structure here ends on DFT's own forces (at most 0.06 eV/Å, or 0.08 in the other relaxed methods). The lone adatom was relaxed from a structure that another search had found.", "definitions": "On the learned potentials most of this metal's clusters break bonds of this surface, so flat and heaped ones aren't compared. The energies are of the lowest structure that was met by relaxing clusters onto the surface, and include any reaction, so the binding against free atoms is only a lower bound. A positive binding is a gain.", "known_errors": "This method missed our own marks against measurements. In r²SCAN+rVV10, dimers' binding on metals had a median error of 47% (0.09 eV; always guessing the measured median gives 34%), too strong in 6 of 14, with the right sign in 10 of 11 changes over 0.1 eV. Lone atoms' binding, nearly all on metals, had a median error of 26% (0.53 eV; always guessing the measured median gives 15%), too strong in 21 of 26, with the right sign in 48 of 62 changes over 0.1 eV. Whether the flat cluster of six is the lower gave the observed wetting in 50 of 59 pairs, and wrongly said 'wets' in 9 and 'does not wet' in 0, while guessing that metals alone are wetted gets 50. No nitride, silica or passivated face was among these. A search of twice the effort from another seed, on 5 random pairs of this sort, ended over 0.1 eV lower for 3 of 10 structures and as much higher for 1 (by at most 0.6 eV, or 4% of that one's binding against free atoms).", "doubts": ["Some of these results are doubtful; see the notes after them."], "energies_eV": {"binding per atom, against lone adatoms": {"r²SCAN+rVV10": 1.16, "RPBE": 0.72, "PBEsol": 1.19}, "energy per atom over the bulk metal": {"r²SCAN+rVV10": 3.07, "RPBE": 2.36, "PBEsol": 3.06}, "binding per atom, against free atoms": {"r²SCAN+rVV10": 5.23, "RPBE": 5.11, "PBEsol": 5.87}}, "agreement_on_the_sign": {"binding per atom, against lone adatoms": "all 3 methods agree"}, "structures_in_r²SCAN+rVV10": {"surface_cell_ang": [[10.35, 0.0], [-5.17, 8.96]], "lowest": {"shape": "a line", "distances_between_neighbours_ang": [2.74], "each_atom's_nearest_in_the_slab_ang": ["F 1.88, F 1.91", "F 1.88, F 1.96"], "heights_over_the_clean_slab's_highest_atom_but_H_ang": [1.1, 1.01], "slab_bonds_parted": {"F–Ti": 10}, "largest_move_of_a_slab_atom_but_H_ang": 2.86, "bader_charge_e": 1.47, "atoms'_Hirshfeld_moments_muB": [0.1, 0.1], "moment_of_the_cell_muB": 0.5, "work_function_eV": 4.45, "binding_within_the_cluster_lifted_off_and_frozen_eV": 2.55, "binding_of_that_frozen_cluster_to_the_slab_eV": 7.92, "distance_to_its_periodic_image_ang": 7.8, "atoms_from_its_middle_ang": ["Ta 1.29 -0.44 0.05", "Ta -1.29 0.44 -0.05"], "nearest_slab_atoms_ang": ["F 1.06 -1.97 1.12", "F -1.14 2.03 0.97", "F 2.44 1.07 0.18", "F -2.33 -1.22 0.06", "Ti -2.43 1.35 -2.30", "Ti 0.08 -0.10 -2.35", "Ti 2.58 -1.49 -2.18", "Ti -2.43 -1.45 -2.08", "Ti 2.60 1.30 -2.09", "F 1.88 -3.22 -1.11"]}}, "lone_adatom": {"binding_against_the_free_atom_eV": {"r²SCAN+rVV10": 4.07, "RPBE": 4.39, "PBEsol": 4.68}, "in_r²SCAN+rVV10": {"each_atom's_nearest_in_the_slab_ang": ["F 1.87, F 1.93, F 1.93"], "heights_over_the_clean_slab's_highest_atom_but_H_ang": [1.08], "slab_bonds_parted": {"F–Ti": 7}, "largest_move_of_a_slab_atom_but_H_ang": 2.24, "bader_charge_e": 1.34, "atoms'_Hirshfeld_moments_muB": [0.0], "moment_of_the_cell_muB": 0.0, "work_function_eV": 4.19}}, "free_atom's_unpaired_electrons": {"r²SCAN+rVV10": 3.0, "RPBE": 3.0, "PBEsol": 3.0}, "bulk_metal_cohesive_energy_eV": {"r²SCAN+rVV10": 8.3, "RPBE": 7.48, "PBEsol": 8.93}, "clean_slab_in_r²SCAN+rVV10": {"work_function_eV": 4.28}, "notes_on_the_results": {"doubts": ["On the learned potentials, bonds of the slab parted under 89% of the clusters of four that were let down on it. Such structures are many, so a lower one may well have been missed, for the lone adatom too."]}, "run_times": ["relaxations with a learned potential, and not DFT, 3 runs (109 to 110 atoms): 7 to 24 s each on one shared H100.", "search for a cluster's structures on the learned potential PET-MAD-S v1.6.0, 2 runs (109 to 110 atoms): 553 to 1,152 s each on 8 vCPUs (AMD EPYC).", "search for a cluster's structures on the learned potential PET-OMat-S v1.0.0, 2 runs (109 to 110 atoms): 315 to 919 s each on 8 vCPUs (AMD EPYC, Intel Xeon).", "r²SCAN+rVV10 points of a first look at a cluster, in the DFT code, 12 runs (109 to 110 atoms): 81 to 220 s each on 8 vCPUs (AMD EPYC, AMD EPYC 9755, Intel Xeon).", "r²SCAN+rVV10 points of a first look at a cluster (first steps chosen on PET-MAD-S v1.6.0, corrected to them), in the DFT code, 2 runs (109 to 110 atoms): 149 to 410 s each on 8 vCPUs (AMD EPYC 9755, Intel Xeon).", "r²SCAN+rVV10 points of a first look at a cluster (first steps chosen on PET-OMat-S v1.0.0, corrected to them), in the DFT code, 2 runs (109 to 110 atoms): 282 to 420 s each on 8 vCPUs (Intel Xeon).", "r²SCAN+rVV10 points that relax a cluster, with the search for lower states, in the DFT code, 6 runs (109 to 110 atoms): 1,450 to 3,231 s each on 32 vCPUs (AMD EPYC, AMD EPYC 9755, Intel Xeon).", "search for a cluster's structures at the lone adatom's depth, on the learned potential PET-MAD-S v1.6.0 (110 atoms): 121 s on 16 vCPUs (Intel Xeon).", "search for a cluster's structures at the lone adatom's depth, on the learned potential PET-OMat-S v1.0.0 (110 atoms): 93 s on 16 vCPUs (Intel Xeon).", "r²SCAN+rVV10 points of a first look at a cluster (first steps chosen on PET-MAD-S v1.6.0, corrected to them), in the DFT code, 2 runs (110 atoms): 22 to 30 s each on one H100.", "r²SCAN+rVV10 points of a first look at a cluster (first steps chosen on PET-OMat-S v1.0.0, corrected to them), in the DFT code, 2 runs (110 atoms): 20 to 50 s each on one H100.", "RPBE points that relax a cluster, with the search for lower states, in the DFT code, 3 runs (109 to 110 atoms): 841 to 7,226 s each on 32 vCPUs (Intel Xeon).", "PBEsol points that relax a cluster, with the search for lower states, in the DFT code, 3 runs (109 to 110 atoms): 403 to 956 s each on 32 vCPUs (AMD EPYC, Intel Xeon).", "r²SCAN+rVV10 single points of a cluster lifted off its slab, with the search for lower states, in the DFT code (2 atoms): 458 s on 8 vCPUs (AMD EPYC 9755).", "r²SCAN+rVV10 relaxation of a clean slab (108 atoms): 663 s on 16 vCPUs (AMD EPYC).", "test of whether clusters break a slab's bonds, on the learned potential PET-MAD-S v1.6.0 (112 atoms): 322 s on 4 vCPUs (Intel Xeon).", "test of whether clusters break a slab's bonds, on the learned potential PET-OMat-S v1.0.0 (112 atoms): 277 s on 4 vCPUs (Intel Xeon).", "drawing of a cluster's random starts, 5 runs (109 to 111 atoms): 3 to 5 s each on 4 vCPUs (AMD EPYC, Intel Xeon).", "RPBE relaxation of a clean slab, 2 runs (108 atoms): 31 to 391 s each on 16 vCPUs (AMD EPYC).", "PBEsol relaxation of a clean slab, 2 runs (108 atoms): 29 to 458 s each on 16 vCPUs (AMD EPYC).", "r²SCAN+rVV10 points of a first look at a cluster, in the DFT code, 6 runs (109 atoms): 142 to 696 s each on 16 vCPUs (AMD EPYC, Intel Xeon).", "r²SCAN+rVV10 points of a first look at a cluster (first steps chosen on PET-MAD-S v1.6.0, corrected to them), in the DFT code (109 atoms): 161 s on 16 vCPUs (AMD EPYC).", "r²SCAN+rVV10 points of a first look at a cluster (first steps chosen on PET-OMat-S v1.0.0, corrected to them), in the DFT code (109 atoms): 183 s on 16 vCPUs (Intel Xeon).", "r²SCAN+rVV10 points that relax a cluster, with the search for lower states, in the DFT code (109 atoms): 68 s on one H100.", "RPBE points that relax a cluster, with the search for lower states, in the DFT code (109 atoms): 54 s on one H100.", "PBEsol points that relax a cluster, with the search for lower states, in the DFT code (109 atoms): 35 s on one H100.", "r²SCAN+rVV10 single point of a clean slab, with the search for lower states, in the DFT code (108 atoms): 564 s on 16 vCPUs (AMD EPYC).", "r²SCAN+rVV10 states of a free atom in the DFT code (1 atoms): 64 s on 8 vCPUs (AMD EPYC).", "r²SCAN+rVV10 relaxation of a bulk metal in the DFT code (1 atoms): 18 s on 8 vCPUs (AMD EPYC).", "RPBE single point of a clean slab, with the search for lower states, in the DFT code (108 atoms): 277 s on 16 vCPUs (AMD EPYC).", "RPBE states of a free atom in the DFT code (1 atoms): 22 s on 8 vCPUs (AMD EPYC).", "RPBE relaxation of a bulk metal in the DFT code (1 atoms): 14 s on 8 vCPUs (AMD EPYC).", "PBEsol single point of a clean slab, with the search for lower states, in the DFT code (108 atoms): 286 s on 16 vCPUs (AMD EPYC).", "PBEsol states of a free atom in the DFT code (1 atoms): 22 s on 8 vCPUs (AMD EPYC).", "PBEsol relaxation of a bulk metal in the DFT code (1 atoms): 12 s on 8 vCPUs (AMD EPYC)."]}